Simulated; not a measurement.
{"formula": "Ce6MnSi2S14", "space_group": "P3", "property": "effective masses", "method": {"name": "r²SCAN without spin–orbit coupling or phonons, as the bare bands' conductivity masses, averaged over each edge's carriers at 300 K", "program": "The DFT code and BoltzTraP2 26.3.1"}, "notes": ["A carrier's mass is the harmonic mean over directions.", "The distance to the next band is the least at one k-point, among the states within 0.1 eV of the edge.", "A density-of-states mass is that of one band with both spins which would hold as many carriers.", "The moments are held in their order, which a real crystal may have lost at 300 K. Another order, even of nearly the same energy, can halve or double a heavy mass.", "Values are capped at 50 mₑ. A heavier mass is only rough, and the interpolation's noise can make it far too light.", "Coordinates of k are in the reciprocal axes of the conventional cell.", "The remaining notes are on the crystal's structure and ground state.", "r²SCAN leaves the 4f electron of trivalent Ce at the Fermi level, which can make an insulator a metal. A partly filled 4f shell has several states in r²SCAN, and a calculation can end in one that is up to 0.1 eV per atom above the lowest.", "r²SCAN can choose the wrong magnetic order, or give one to a crystal that really has none."], "caution": "Some of these results are doubtful; see the notes after them.", "values": {"electron_mass_mₑ": 17, "electron_masses_by_direction_mₑ": {"in the ab plane": 20, "along c": 13}, "electron_density_of_states_mass_mₑ": 5.8, "effective_density_of_conduction_states_at_300_K_per_cm3": 3.5e+20, "conduction_bottom_at": "K", "distance_to_the_next_conduction_band_of_its_spin_eV": 0.0, "distance_to_the_conduction_bottom_of_the_other_spin_eV": 0.26, "hole_mass_mₑ": "over 50", "hole_masses_by_direction_mₑ": {"in the ab plane": "over 50", "along c": "over 50"}, "hole_density_of_states_mass_mₑ": 24, "effective_density_of_valence_states_at_300_K_per_cm3": 3e+21, "valence_top_at": "near k = (0, 0, 0.09)", "distance_to_the_next_valence_band_of_its_spin_eV": 0.0, "distance_to_the_valence_top_of_the_other_spin_eV": 1.3}, "structure": {"cell": {"a": 10.266, "c": 5.756}, "sites": [["Ce", "3d", 0.1245, 0.3573, 0], ["Ce", "3d", 0.3569, 0.2316, 0.4941], ["Mn", "1a", 0, 0, 0.7617], ["Si", "1b", "1/3", "2/3", 0.4151], ["Si", "1c", "2/3", "1/3", 0.9073], ["S", "1b", "1/3", "2/3", 0.7793], ["S", "1c", "2/3", "1/3", 0.2721], ["S", "3d", 0.0853, 0.2436, 0.5243], ["S", "3d", 0.1142, 0.5901, 0.2747], ["S", "3d", 0.2435, 0.1605, 1.0028], ["S", "3d", 0.5249, 0.1138, 0.7685]], "relaxed_in": "r²SCAN", "starting_structure": "a guess, made by putting other elements into another crystal's structure, and relaxing or resizing it with learned potentials"}, "ground_state": {"method": "r²SCAN", "program": "dft", "energy_above_hull_meV_per_atom": 0, "magnetic_order": "ferromagnetic", "kind_of_order_is_decided_in_this_method": false}, "notes_on_the_results": {"notes": ["The valence band comes within 0.02 eV of its top at K too.", "Holes, whose edge lies at a point near k = (0, 0, 0.09): 310 mₑ in the ab plane and 100 along c, with a harmonic mean of 180. Their band comes within 0.02 eV of that edge at K, where the gap counts as direct. Their density-of-states mass, that of one band with both spins which would hold as many carriers as all their valleys do, is 24.4 mₑ. At the edge's own wavevector, the next band of its spin lies 0.01 eV lower. Among the states within 0.1 eV of the edge, that vertical distance falls to zero. The other spin's edge lies about 1.30 eV lower.", "HSE06 puts the valence top at M, so the holes' masses may differ from these.", "The gap of these bands, 0.82 eV, is well under HSE06's, 2.30, but HSE06 can overstate the gaps of such compounds, so either may be the nearer.", "The conduction band may be cerium's 4f, which r²SCAN misplaces.", "A check of the slopes at some points suggests that the interpolation makes the holes about 11% too heavy.", "The remaining notes are on the crystal's structure and ground state.", "The magnetic order is undecided, since the lowest states are too close to rank with confidence.", "The magnetic order is in doubt, since the runs that ranked the orders may have filled the orbitals differently.", "Beside the open 4f shell of trivalent Ce, the gap in r²SCAN usually opens at the 4f levels, and one of this size was typically a third of HSE06's in our tests."], "on_the_method": {"known_error": "We have no test on magnets or on bands as narrow as its electrons' and holes', whose masses depend strongly on the functional, and whose real carriers often hop as small polarons."}}, "run_times": {"this_property": ["r²SCAN single point with band energies, 7 runs (23 atoms, 128 k-points, spin-polarised): from 15 min to 41 min (both of those: bands at 160 k-points) on 16 vCPUs, summing to 3.1 h.", "BoltzTraP2, band interpolation and Boltzmann transport (23 atoms, 27 bands, 65 irreducible k-points): 8 s on 4 vCPUs (AMD EPYC).", "Together these used 50 vCPU-hours."]}}